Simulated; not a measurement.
{"series": "Core-level shifts of the host's atoms around a guest on a site of B next to an interstitial H in bulk hexagonal BN", "what_changes": "the guest and the charge, and with them at times the shape or the kind of site", "about": "These values are gathered from the members' own records, and the series may have further members that aren't given here. A pair of members is compared in the methods that have both. The methods disagree on it if two put it in opposite orders, each by more than any stated margin, and it's otherwise too close to tell if one is within that margin. Signs are counted likewise. A percentage is null where the mean size is within the margin. Agreement between methods doesn't show that they're right.", "quantities": [{"quantity": "the N 1s shift of any N that is bonded to H, or else of the defect's own N, or else of the one whose bonds it changes most, or if our count of bonds finds none, of the one within 5.5 Å that has the largest initial-state shift, against its own site in the perfect crystal (or, if it's on none, the mean of the sites), in eV", "methods_and_checks": ["Each is a ΔSCF shift in VASP, with a whole core hole, on r²SCAN's structure in a cell of 168 sites, and is positive for a higher binding energy. A small v is a vacancy. This method missed its lab check: r²SCAN's shifts of hosts' atoms were a mean 56% off those measured for the same bonds at surfaces, at interfaces and in films, mostly too large at charged defects and too small at neutral ones, and its shifts of guests were 89% off. That of Si–H in silicon had the wrong sign, and no metal's line was checked."], "members": [{"member": "Be_B–H_i(0)", "note": "The N is on or near a site of its own, 1.0 Å from the nearest part of the defect, and has 1 H at 1.03 Å, 2 B at 1.48 Å and 1 Be at 1.65 Å. Another N shifts the other way, by -1.40 eV in r²SCAN.", "r²SCAN": 1.29, "HSE06": 1.32, "PBEsol": 1.18}, {"member": "C_B–H_i(0)", "note": "The N is on or near a site of its own, 1.5 Å from the nearest part of the defect, and has 2 B at 1.44 Å and 1 C at 1.48 Å.", "r²SCAN": 0.41, "HSE06": 0.42, "PBEsol": 0.43}, {"member": "Mg_B–H_i(0)", "note": "The N is on or near a site of its own, 1.0 Å from the nearest part of the defect, and has 1 H at 1.02 Å, 2 B at 1.45 Å and 1 Mg at 2.10 Å. Another N shifts the other way, by -2.23 eV in r²SCAN.", "r²SCAN": 0.46, "HSE06": 0.45, "PBEsol": 0.38}, {"member": "Si_B–H_i(0)", "note": "The N is on or near a site of its own, 1.7 Å from the nearest part of the defect, and has 2 B at 1.43 Å and 1 Si at 1.68 Å.", "r²SCAN": -0.36, "HSE06": -0.37, "PBEsol": -0.35}], "agreement": {"margin": 0.1, "all methods": {"on_each_member's_sign": {"agree": 4, "disagree": 0}, "on_each_pair's_order": {"agree": 5, "disagree": 0, "too_close_to_tell": 1}}, "HSE06 against r²SCAN": {"on_each_member's_sign": {"agree": 4, "disagree": 0}, "on_each_pair's_order": {"agree": 5, "disagree": 0, "too_close_to_tell": 1}, "mean_difference": 0.005, "mean_absolute_difference_as_percent_of_the_mean_size": 2.4, "mean_absolute_difference_in_changes_between_members_as_percent_of_their_mean_size": 2.8}, "PBEsol against r²SCAN": {"on_each_member's_sign": {"agree": 4, "disagree": 0}, "on_each_pair's_order": {"agree": 5, "disagree": 0, "too_close_to_tell": 1}, "mean_difference": -0.04, "mean_absolute_difference_as_percent_of_the_mean_size": 8.7, "mean_absolute_difference_in_changes_between_members_as_percent_of_their_mean_size": 9.6}}}]}